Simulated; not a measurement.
{"series": "Ga at the grain boundaries of Cu (fcc)", "what_changes": "the boundary", "about": "These values are gathered from the members' own records, and the series may have further members that aren't given here. A pair of members is compared in the methods that have both. The methods disagree on it if two put it in opposite orders, each by more than any stated margin, and it's otherwise too close to tell if one is within that margin. Signs are counted likewise. A percentage is null where the mean size is within the margin. Agreement between methods doesn't show that they're right.", "quantities": [{"quantity": "segregation energy, in eV: the guest's lowest form at the boundary less its lowest in the bulk, so negative where it's bound", "methods_and_checks": ["r²SCAN relaxations, from a learned potential's search, with the other methods as single points on those structures, scaled to their own lattices. They're at 0 K, with one guest in a small periodic cell. In our tests on 14 cases in metals, twice the area moved the lowest segregation energy by 0.04 eV on average (6% of the mean size, and at most 0.20 eV), and the change in the work of separation by 0.05 eV on average (5% of the mean size, and at most 0.39 eV). Harder searches on other potentials found a form over 0.05 eV lower, in the bulk or at the boundary, in none of 40 random cases, and on the faces in 1 of 40. This sort missed its lab check, of segregation energies in metals. Differences between guests' enthalpies in one metal were off by 0.43 eV, or 139% of their measured size. The median of three of our higher-energy boundaries stood for a polycrystal. Ours is the lowest site's energy at 0 K, while a measurement is made hot, and averages over many sites."], "members": [{"member": "Σ3 (111)[1-10] symmetric tilt boundary", "r²SCAN": 0.0, "PBEsol": 0.0, "RPBE": 0.0}, {"member": "Σ3 (112)[1-10] symmetric tilt boundary", "r²SCAN": -0.06, "PBEsol": -0.08, "RPBE": -0.04}, {"member": "Σ5 (001) twist boundary", "r²SCAN": -0.13, "PBEsol": -0.15, "RPBE": -0.11}, {"member": "Σ13 (320)[001] symmetric tilt boundary", "r²SCAN": -0.2, "PBEsol": -0.22, "RPBE": -0.16}, {"member": "Σ9 (221)[1-10] symmetric tilt boundary", "r²SCAN": -0.1, "PBEsol": -0.11, "RPBE": -0.08}, {"member": "Σ5 (310)[001] symmetric tilt boundary", "r²SCAN": -0.19, "PBEsol": -0.21, "RPBE": -0.17}, {"member": "Σ17 (410)[001] symmetric tilt boundary", "r²SCAN": -0.17, "PBEsol": -0.18, "RPBE": -0.15}], "agreement": {"margin": 0.05, "all methods": {"on_each_member's_sign": {"agree": 5, "disagree": 0, "too_close_to_tell": 2}, "on_each_pair's_order": {"agree": 13, "disagree": 0, "too_close_to_tell": 8}}, "PBEsol against r²SCAN": {"on_each_member's_sign": {"agree": 6, "disagree": 0, "too_close_to_tell": 1}, "on_each_pair's_order": {"agree": 15, "disagree": 0, "too_close_to_tell": 6}, "mean_difference": -0.0143, "mean_absolute_difference_as_percent_of_the_mean_size": 11.8, "mean_absolute_difference_in_changes_between_members_as_percent_of_their_mean_size": 9.7}, "RPBE against r²SCAN": {"on_each_member's_sign": {"agree": 5, "disagree": 0, "too_close_to_tell": 2}, "on_each_pair's_order": {"agree": 13, "disagree": 0, "too_close_to_tell": 8}, "mean_difference": 0.02, "mean_absolute_difference_as_percent_of_the_mean_size": 16.5, "mean_absolute_difference_in_changes_between_members_as_percent_of_their_mean_size": 12.9}}}, {"quantity": "change in the ideal work of separation, in eV for each guest, when the boundary is parted into two free faces, with the guest in its lowest form on or just under either face", "methods_and_checks": ["r²SCAN relaxations, from a learned potential's search, with the other methods as single points on those structures, scaled to their own lattices. They're at 0 K, with one guest in a small periodic cell. In our tests on 14 cases in metals, twice the area moved the lowest segregation energy by 0.04 eV on average (6% of the mean size, and at most 0.20 eV), and the change in the work of separation by 0.05 eV on average (5% of the mean size, and at most 0.39 eV). Harder searches on other potentials found a form over 0.05 eV lower, in the bulk or at the boundary, in none of 40 random cases, and on the faces in 1 of 40. This sort passed its lab check, of the sign of a guest's effect on cohesion in metals. Most of those measurements are loose, and the size of the change is unchecked."], "members": [{"member": "Σ3 (111)[1-10] symmetric tilt boundary", "r²SCAN": -0.49, "PBEsol": -0.47, "RPBE": -0.39}, {"member": "Σ3 (112)[1-10] symmetric tilt boundary", "r²SCAN": -0.42, "PBEsol": -0.4, "RPBE": -0.32}, {"member": "Σ5 (001) twist boundary", "r²SCAN": -0.29, "PBEsol": -0.27, "RPBE": -0.21}, {"member": "Σ13 (320)[001] symmetric tilt boundary", "r²SCAN": -0.31, "PBEsol": -0.29, "RPBE": -0.23}, {"member": "Σ9 (221)[1-10] symmetric tilt boundary", "r²SCAN": -0.37, "PBEsol": -0.36, "RPBE": -0.27}, {"member": "Σ5 (310)[001] symmetric tilt boundary", "r²SCAN": -0.3, "PBEsol": -0.28, "RPBE": -0.2}, {"member": "Σ17 (410)[001] symmetric tilt boundary", "r²SCAN": -0.32, "PBEsol": -0.31, "RPBE": -0.23}], "agreement": {"margin": 0.05, "all methods": {"on_each_member's_sign": {"agree": 7, "disagree": 0}, "on_each_pair's_order": {"agree": 12, "disagree": 0, "too_close_to_tell": 9}}, "PBEsol against r²SCAN": {"on_each_member's_sign": {"agree": 7, "disagree": 0}, "on_each_pair's_order": {"agree": 13, "disagree": 0, "too_close_to_tell": 8}, "mean_difference": 0.0171, "mean_absolute_difference_as_percent_of_the_mean_size": 4.8, "mean_absolute_difference_in_changes_between_members_as_percent_of_their_mean_size": 5.6}, "RPBE against r²SCAN": {"on_each_member's_sign": {"agree": 7, "disagree": 0}, "on_each_pair's_order": {"agree": 12, "disagree": 0, "too_close_to_tell": 9}, "mean_difference": 0.0929, "mean_absolute_difference_as_percent_of_the_mean_size": 26.0, "mean_absolute_difference_in_changes_between_members_as_percent_of_their_mean_size": 12.2}}}]}